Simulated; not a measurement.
{"formula": "YZn3N3", "space_group": "P6_3/mmc", "property": "Seebeck coefficient against doping and temperature", "of": {"carriers": "electrons"}, "method": {"name": "Boltzmann equation at a constant relaxation time, on HSE06's bands with spin–orbit coupling, as our own script fitted them to its levels and r²SCAN's", "program": "The DFT code and BoltzTraP2 26.3.1", "known_error": "In our tests on 16 doped crystals with gaps under 1 eV in r²SCAN, it missed 66 measured coefficients by 20 μV/K in the median, and nine in ten by under 70. Our checks add no k-points between the lines that a note describes, so a value can occasionally be off by several times what they show, above all where many bands cross near an edge, as in a supercell."}, "notes": ["Each mass is that of one parabolic band with as many electrons and the same conductivity or Seebeck coefficient.", "The values without an axis are for grains of all orientations side by side.", "While one sign of carrier conducts, the coefficient depends on how the relaxation time changes with energy, and not on its length. The second set of values has scattering in proportion to the density of states, which in doped crystals missed measurements by more, nearly always falling short, and sometimes had the wrong sign.", "The highest power factor is sought among the dopings of 10¹⁷ to 10²¹ per cm³ that give the coefficient the carriers' own sign, and leave the Fermi level within 0.5 eV of the gap.", "Doping only moves the Fermi level in the static crystal's bands, which is crude at 10²¹ per cm³. Phonon drag and polarons are left out, and whether the crystal can be so doped or so heated isn't calculated."], "structure": {"cell": {"a": 3.4, "c": 17.219}, "sites": [["Y", "2a", 0, 0, 0], ["Zn", "2c", "1/3", "2/3", 0.25], ["Zn", "4f", "1/3", "2/3", 0.6329], ["N", "2d", "1/3", "2/3", 0.75], ["N", "4f", "1/3", "2/3", 0.0802]], "relaxed_in": "r²SCAN", "starting_structure": "a guess, made by putting other elements into a structure that a learned potential had relaxed, and scaling its cell"}, "values": {"net_doping_per_cm3": [1e+18, 1e+19, 1e+20, 1e+21], "seebeck_coefficient_microvolt_per_K": {"300 K": [-285, -115, -33, null], "600 K": [-376, -189, -63, null], "900 K": [-432, -240, -90, null]}, "seebeck_coefficient_with_scattering_by_density_of_states_microvolt_per_K": {"300 K": [-238, -78, null, null], "600 K": [-323, -140, null, null], "900 K": [-375, -185, -44, null]}, "seebeck_coefficient_by_axis_microvolt_per_K": {"a": {"300 K": [-284, -114, -31, null], "600 K": [-375, -188, -60, null], "900 K": [-430, -239, -89, null]}, "c": {"300 K": [-285, -117, null, null], "600 K": [-379, -192, null, null], "900 K": [-436, -244, null, null]}}, "conductivity_over_relaxation_time_1e18_per_ohm_m_s": {"300 K": [0.14, 1.3, 11, null], "600 K": [0.13, 1.3, 10, null], "900 K": [0.12, 1.2, 10, null]}, "conductivity_over_relaxation_time_by_axis_1e18_per_ohm_m_s": {"a": {"300 K": [0.14, 1.3, 10, null], "600 K": [0.13, 1.2, 10, null], "900 K": [0.12, 1.2, 9.7, null]}, "c": {"300 K": [0.14, 1.3, 11, null], "600 K": [0.13, 1.3, 11, null], "900 K": [0.13, 1.2, 11, null]}}, "undoped_seebeck_coefficient_microvolt_per_K": {"900 K": -641}, "undoped_seebeck_coefficient_with_scattering_by_density_of_states_microvolt_per_K": {"900 K": -1025}, "undoped_seebeck_coefficient_by_axis_microvolt_per_K": {"a": {"900 K": -486}, "c": {"900 K": -1013}}, "undoped_conductivity_over_relaxation_time_1e18_per_ohm_m_s": {"900 K": 5.7e-05}, "undoped_conductivity_over_relaxation_time_by_axis_1e18_per_ohm_m_s": {"a": {"900 K": 6.1e-05}, "c": {"900 K": 5e-05}}, "undoped_carriers_of_each_sign_per_cm3": {"900 K": 380000000000000.0}, "fermi_level_above_the_conduction_band_bottom_eV": {"300 K": [-0.02, 0.08, 0.34, null], "600 K": [-0.09, 0.05, 0.33, null], "900 K": [-0.2, 0.0, 0.32, null]}, "conductivity_mass_in_electron_masses": {"300 K": [0.2, 0.21, 0.27, null], "600 K": [0.22, 0.22, 0.27, null], "900 K": [0.23, 0.24, 0.28, null]}, "seebeck_mass_in_electron_masses": {"300 K": [0.19, 0.2, 0.24, null], "600 K": [0.2, 0.2, 0.23, null], "900 K": [0.21, 0.21, 0.23, null]}, "highest_power_factor_over_relaxation_time_1e10_W_per_m_K2_s": {"300 K": 1.8, "600 K": 4.9, "900 K": 8.9}, "doping_at_that_power_factor_per_cm3": {"300 K": 8e+18, "600 K": 2e+19, "900 K": 5e+19}, "seebeck_coefficient_at_that_power_factor_microvolt_per_K": {"300 K": -132, "600 K": -136, "900 K": -132}, "gap_of_these_bands_eV": 1.84}, "ground_state": {"method": "r²SCAN", "program": "dft", "energy_above_hull_meV_per_atom": 0, "magnetic_order": "none"}, "notes_on_the_results": {"notes": ["The bands are r²SCAN's, corrected by a fit to HSE06's own levels at 29 k-points. Near the edges the fit misses a point that is left out of it by about 4 meV, on average.", "The bands have a gap of 1.84 eV, against a gap of 0.93 eV in r²SCAN with spin–orbit coupling.", "The sums count the calculated bands' states within 1.2 eV of the band edges, with BoltzTraP2's limit on the Fermi function's argument (fd._FD_XMAX) set to 60. For the second set, our script finds the mean squared velocity at each energy in bins of 0.005 meV, on up to eight randomly shifted k-meshes.", "BoltzTraP2 interpolated the bands from 71 k-points that symmetry leaves distinct, and misses further points near the edges by about 4 meV. The crystal's lattice planes lie up to 17.2 Å apart, so each k-point near a band edge was put on a line of 12 across the zone, at right angles to those planes. As a check, the sums were repeated with lines of half as many, and with a Fourier series that is smoother from one line to the next, each time with other random shifts. That changes the given tables of Seebeck coefficients and conductivities by 5% or less, with a coefficient's size taken as at least 86 μV/K and at most 500. Any that it changes by over 5%, or doesn't give, is null, as is an axis's coefficient wherever its conductivity is. So is any mass or power factor that rests on one, or itself changes by over 10%, or whose best doping isn't settled.", "The undoped values hang on the gap, and the coefficient above all on the assumption that electrons and holes have the same relaxation time. At 900 K they hold only for a perfect crystal, since a real one's defects can outnumber so few carriers. At 300 and 600 K so few carriers cross the gap that they aren't given.", "A Seebeck coefficient is also null where the Fermi level would lie over 0.5 eV beyond the gap, which wasn't calculated.", "The remaining notes are on the crystal's structure and ground state.", "At its size, the gap in r²SCAN is typically 20 to 40% too narrow, by our tests, and can be under half the real one."]}, "run_times": {"this_property": ["r²SCAN+SOC single point with band energies, 5 runs (14 atoms, 162 k-points): from 11 s (bands at 6 k-points) to 35 s (bands at 33 k-points) on 16 vCPUs, summing to 92 s.", "Gaussian-process model of a hybrid's correction to the bands, 3 runs: 1 to 2 s each on 4 vCPUs (AMD EPYC), summing to 5 s.", "HSE06+SOC single point with band energies, 2 runs (14 atoms, 25 k-points, light settings): 60 s (bands at 6 k-points) and 1.7 min (bands at 18 k-points) on 16 vCPUs (AMD EPYC).", "BoltzTraP2, band interpolation and Boltzmann transport, 3 runs (14 atoms, 11 bands): from 22 s (71 irreducible k-points) to 30 s (56 irreducible k-points) on 4 vCPUs (AMD EPYC), summing to 80 s.", "Together these used 74 vCPU-minutes."]}}